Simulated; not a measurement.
{"subject": "Segregation of La to the Σ5 (310)[001] symmetric tilt boundary of Mo (bcc)", "series": ["Guests at the Σ5 (310)[001] symmetric tilt boundary of Mo (bcc), in which the guest changes", "La at the grain boundaries of Mo (bcc), in which the boundary changes", "La at the Σ5 (310)[001] symmetric tilt boundary of bcc metals, in which the host changes"], "method": "Plane-wave PAW r²SCAN, at a cutoff of 450 eV, with no spin–orbit coupling, zero-point energy or entropy. The periodic cell has 130 sites and one guest for every 0.78 nm² of the boundary, 9.3 Å from its images. Its size is fixed, and its second boundary, whose atoms are held, is 13.2 Å away. The learned potential PET-MAD proposed forms at the boundary from 19 starts. r²SCAN relaxed 4 of those forms, mostly the likeliest to be lowest. The perfect crystal, in a cell of 128 sites, was searched likewise. The starts had the guest both on sites and in holes, and an atom that it replaces goes to the perfect crystal. A guest beside a vacancy wasn't tried, and a large one may lie lower there. Relaxations ran to 0.015 eV/Å, looser than the program's default, on 5 k-points with a Gaussian smearing of 0.25 eV. Each energy is a single point on 26 k-points, at a smearing of 0.15 eV, with a search for lower electronic states, extrapolated to no smearing. In those the program solves a few k-points and interpolates to the rest, which isn't its default, and the search's trials take a coarser mesh. The other cells' meshes are about as dense. The other methods are such single points on r²SCAN's lowest structures, scaled to their own volume of Mo: PBEsol (300 eV, lengths × 0.9932) and RPBE (300 eV, lengths × 1.008). Neighbours are an element's atoms up to 1.25 times as far as its nearest. A segregation energy is a form's energy less that of the guest's lowest form in the perfect crystal, so a negative one means that the boundary binds it. Whether the guest would dissolve or precipitate isn't tested.", "known_errors": "In our tests on 14 cases in metals, twice the area moved the lowest segregation energy by 0.04 eV on average (6% of the mean size, and at most 0.20 eV), and the change in the work of separation by 0.05 eV on average (5% of the mean size, and at most 0.39 eV). Harder searches on other potentials found a form over 0.05 eV lower, in the bulk or at the boundary, in none of 40 random cases, and on the faces in 1 of 40.", "lab_check": "This sort missed its lab check, of segregation energies in metals. Differences between guests' enthalpies in one metal were off by 0.43 eV, or 139% of their measured size. The median of three of our higher-energy boundaries stood for a polycrystal. Ours is the lowest site's energy at 0 K, while a measurement is made hot, and averages over many sites.", "clean_boundary": {"method": "r²SCAN", "crystal": "bcc", "sigma": 5, "disorientation_deg": 36.87, "energy_J_m2": 1.835, "excess_volume_A": 0.24, "work_of_separation_J_m2": 4.91, "roomiest_hole_radius_A": 2.19, "roomiest_hole_radius_in_the_bulk_A": 1.76, "repeat_in_coincidence_cells": 1, "found_by": "A search of 1,734 trials on interatomic potentials, ranked by the learned PET-MAD, varied the grains' slide, the boundary's number of atoms and its repeat, at the crystal's composition. r²SCAN relaxed the lowest candidates, and this is the lowest of those that ended soundly, or the simplest that ties with it."}, "in_the_perfect_crystal": [{"form": "in place of Mo", "r²SCAN": {"site_without_the_guest": {"neighbours": "14 Mo at a mean 2.91 Å", "Voronoi_volume_A3": 15.6}, "guest_to_neighbours_A": {"Mo": [2.79, 2.79, 2.79, 2.79, 2.79, 2.79, 2.79, 2.79, 3.23, 3.23, 3.23, 3.23, 3.23, 3.23]}, "guest_Voronoi_volume_A3": 16.8, "largest_move_of_the_host_A": 0.08, "guest_Bader_charge_e": 0.42}}], "at_the_boundary": [{"form": "in place of Mo, on the plane (the roomiest site)", "such_places_per_nm2": 6.37, "r²SCAN": {"site_without_the_guest": {"neighbours": "12 Mo at a mean 2.95 Å", "Voronoi_volume_A3": 17.3}, "guest_to_neighbours_A": {"Mo": [2.72, 2.72, 2.88, 2.88, 3.05, 3.05, 3.14, 3.14, 3.27, 3.27, 3.29, 3.29]}, "guest_Voronoi_volume_A3": 19.6, "largest_move_of_the_host_A": 0.17, "guest_Bader_charge_e": 0.7, "segregation_energy_eV": -1.72}}, {"form": "in place of Mo, 1.2 Å from the plane", "such_places_per_nm2": 12.74, "r²SCAN": {"site_without_the_guest": {"neighbours": "11 Mo at a mean 2.87 Å", "Voronoi_volume_A3": 16.4}, "guest_off_that_site_A": 0.33, "guest_to_neighbours_A": {"Mo": [2.49, 2.74, 2.84, 2.92, 2.95, 3.03, 3.06]}, "guest_Voronoi_volume_A3": 19.1, "largest_move_of_the_host_A": 0.29, "guest_Bader_charge_e": 0.64, "segregation_energy_eV": -1.29}}, {"form": "in place of Mo, 2.1 Å from the plane", "such_places_per_nm2": 12.74, "r²SCAN": {"site_without_the_guest": {"neighbours": "13 Mo at a mean 2.90 Å", "Voronoi_volume_A3": 16.0}, "guest_off_that_site_A": 0.31, "guest_to_neighbours_A": {"Mo": [2.62, 2.66, 2.81, 2.88, 2.95, 2.98, 3.01, 3.02, 3.21, 3.26, 3.26]}, "guest_Voronoi_volume_A3": 18.3, "largest_move_of_the_host_A": 0.25, "guest_Bader_charge_e": 0.54, "segregation_energy_eV": -0.85}}, {"form": "in place of Mo, 3.1 Å from the plane (the tightest site)", "such_places_per_nm2": 12.74, "r²SCAN": {"site_without_the_guest": {"neighbours": "13 Mo at a mean 2.88 Å", "Voronoi_volume_A3": 15.6}, "guest_to_neighbours_A": {"Mo": [2.64, 2.74, 2.77, 2.81, 2.82, 2.82, 2.84, 2.85, 3.21, 3.23, 3.23, 3.24, 3.29]}, "guest_Voronoi_volume_A3": 16.8, "largest_move_of_the_host_A": 0.17, "guest_Bader_charge_e": 0.41, "segregation_energy_eV": -0.13}}], "lowest_form": {"segregation_energy_eV": {"r²SCAN": -1.72, "PBEsol": -1.58, "RPBE": -1.63}, "agreement": "The methods agree on the sign. In r²SCAN, PBEsol and RPBE the boundary binds the guest. They span 0.14 eV, or 8% of the largest."}, "cohesion": {"method": "The cell is parted at the weakest cut that was found for the clean boundary (others may be as weak) by 13 Å of vacuum, with a dipole correction, and relaxed. The change in the work of separation is the guest's energy on the faces less that in its lowest form at the boundary (Rice and Wang's measure), so a positive one strengthens it and a negative one embrittles it. This is ideal brittle parting, with no plasticity, and it matters only as far as the guest gathers there. r²SCAN relaxed 2 of the potential's forms on the faces.", "lab_check": "This sort passed its lab check, of the sign of a guest's effect on cohesion in metals. Most of those measurements are loose, and the size of the change is unchecked.", "with_the_guest_in_its_lowest_form_on_or_just_under_either_face": {"form": "in place of Mo, 0.8 Å beyond the outermost plane of a face", "r²SCAN": {"site_without_the_guest": {"neighbours": "7 Mo at a mean 2.79 Å"}, "guest_off_that_site_A": 0.88, "guest_to_neighbours_A": {"Mo": [3.15, 3.16, 3.18, 3.18, 3.31, 3.31, 3.38, 3.72]}, "largest_move_of_the_host_A": 0.11, "guest_Bader_charge_e": 1.14, "change_in_work_function_eV": -0.68, "segregation_energy_eV": -5.38}, "change_in_work_of_separation_eV_per_guest": {"r²SCAN": -3.65, "PBEsol": -3.38, "RPBE": -3.36}, "at_this_coverage": {"r²SCAN": {"J_m2": -0.75, "percent_of_the_clean_work": -15.2}}, "agreement": "The methods agree on the sign. In r²SCAN, PBEsol and RPBE it lowers the work of separation of the boundary. They span 0.29 eV, or 8% of the largest."}, "with_the_guest_left_where_that_cut_finds_it": "the same form"}, "structure": {"about": "The lowest form at the boundary, relaxed in r²SCAN, in Å, from the guest outwards. The boundary is normal to z.", "cell": [[7.877, 4.982, 0.0], [-7.877, 4.982, 0.0], [0.0, 0.0, 26.391]], "atoms": "La 0.00 0.00 0.00; Mo -1.26 0.76 2.29; Mo 1.27 0.76 -2.29; Mo -1.23 -2.29 1.26; Mo 1.24 -2.28 -1.26; Mo -1.94 0.78 -2.22; Mo 1.94 0.78 2.22; Mo 0.42 2.85 1.25; Mo -0.41 2.86 -1.25; Mo -2.03 -2.25 -1.20; Mo 2.04 -2.26 1.20; Mo -3.28 -0.19 -0.05; Mo 3.28 -0.19 0.04; Mo -0.36 -1.23 -3.17; Mo 0.36 -1.23 3.17; Mo -2.68 2.70 1.19; Mo 2.68 2.71 -1.19; Mo -2.82 -1.23 3.14; Mo 2.82 -1.23 -3.14; Mo -0.34 1.77 -4.17; Mo 0.35 1.77 4.17; Mo -0.33 -4.20 -2.14; Mo 0.33 -4.21 2.13; Mo -3.51 -1.23 -3.14; Mo 3.51 -1.23 3.14; Mo -4.40 0.76 2.13; Mo 4.41 0.76 -2.13; Mo -4.35 -2.22 1.20; Mo 4.36 -2.21 -1.20; Mo -1.23 3.79 3.14; Mo 1.23 3.79 -3.15; Mo -2.81 1.76 4.14; Mo 2.81 1.76 -4.14; Mo -1.23 -0.24 5.16; Mo 1.24 -0.24 -5.16; Mo -1.24 -3.22 4.16; Mo 1.25 -3.22 -4.16; Mo -1.91 -0.24 -5.15; Mo 1.91 -0.23 5.15; Mo -5.06 0.76 -2.13; Mo 5.07 0.76 2.13; Mo -1.91 -3.22 -4.15; Mo 1.92 -3.22 4.15; Mo -3.48 1.75 -4.13; Mo 3.48 1.75 4.13; Mo -6.29 -0.17 -0.01; Mo 6.30 -0.17 0.01; Mo 0.34 -2.22 6.13; Mo -0.33 -2.22 -6.13; Mo -4.39 -0.23 5.13; Mo 4.39 -0.23 -5.12; Mo -1.24 2.77 6.12; Mo 1.24 2.77 -6.12; Mo -5.96 -1.19 3.15; Mo 5.97 -1.19 -3.15; Mo 1.91 2.76 6.12; Mo -1.91 2.76 -6.12; Mo -0.33 4.76 -5.13; Mo 0.34 4.76 5.13; Mo -2.81 -2.22 6.12; Mo 2.82 -2.22 -6.13; Mo 0.34 0.76 7.13; Mo -0.33 0.76 -7.13; Mo -5.06 -0.23 -5.12; Mo 5.06 -0.23 5.12; Mo 3.49 -2.22 6.13; Mo -3.48 -2.22 -6.13; Mo -2.82 0.77 7.13; Mo 2.82 0.77 -7.13; Mo -3.48 0.77 -7.12; Mo 3.49 0.77 7.12; Mo -1.24 -1.23 8.12; Mo 1.25 -1.23 -8.12; Mo -1.91 -1.23 -8.12; Mo 1.91 -1.23 8.12; Mo 0.34 3.76 8.12; Mo -0.33 3.76 -8.12; Mo -4.39 -1.23 8.11; Mo 4.40 -1.23 -8.12; Mo -5.96 0.76 7.12; Mo 5.97 0.76 -7.12; Mo -1.24 1.77 9.09; Mo 1.25 1.77 -9.10; Mo 1.91 1.77 9.10; Mo -1.91 1.77 -9.10; Mo -5.06 -1.23 -8.12; Mo 5.06 -1.23 8.12; Mo 0.34 -3.21 9.10; Mo -0.33 -3.21 -9.10; Mo -6.63 0.76 -7.13; Mo 6.64 0.76 7.13; Mo 0.34 -0.24 10.10; Mo -0.34 -0.24 -10.10; Mo -4.39 1.77 9.10; Mo 4.40 1.77 -9.10; Mo -2.81 -0.24 10.10; Mo 2.81 -0.24 -10.10; Mo -5.06 1.77 -9.10; Mo 5.06 1.77 9.10; Mo 3.49 -0.24 10.10; Mo -3.49 -0.24 -10.10; Mo 1.26 -2.21 -11.10; Mo -1.26 -2.21 11.10; Mo 0.32 2.77 11.10; Mo -0.32 2.77 -11.10; Mo -1.89 -2.21 -11.09; Mo 1.90 -2.21 11.09; Mo -5.96 -0.24 10.10; Mo 5.96 -0.24 -10.10; Mo -2.83 2.77 11.09; Mo 2.83 2.77 -11.09; Mo -3.47 2.77 -11.10; Mo 3.47 2.77 11.09; Mo -1.15 0.78 12.00; Mo 1.16 0.78 -12.00; Mo -6.64 -0.24 -10.10; Mo 6.64 -0.24 10.10; Mo 2.00 0.78 12.00; Mo -2.00 0.78 -12.00; Mo 0.42 -4.21 12.00; Mo -0.42 -4.21 -12.00; Mo -4.30 0.77 12.00; Mo 4.31 0.78 -12.00; Mo -5.15 0.77 -12.00; Mo 5.15 0.78 12.00; Mo 0.00 -1.26 13.19; Mo -3.15 -1.26 13.19; Mo 3.15 -1.26 13.19; Mo -1.57 3.72 13.19; Mo 1.58 3.72 13.19"}, "run_times": ["relaxations with the learned potential PET-MAD, which propose the guest's sites, 3 runs (128 to 130 atoms): 64 to 186 s each on 16 vCPUs (AMD EPYC, Intel Xeon).", "r²SCAN relaxation, 11 runs (128 to 130 atoms): 177 to 4,428 s each on 8 vCPUs (AMD EPYC, Intel Xeon).", "r²SCAN single point, with a search for lower electronic states, in the DFT code, 7 runs (128 to 130 atoms): 340 to 1,380 s each on 16 vCPUs (AMD EPYC, AMD EPYC 9755, Intel Xeon).", "PBEsol stresses of the perfect crystal, for its lattice, in the DFT code (1 atoms): 5 s on 16 vCPUs (AMD EPYC).", "PBEsol single point, with a search for lower electronic states, in the DFT code, 3 runs (128 to 130 atoms): 144 to 279 s each on 16 vCPUs (AMD EPYC).", "RPBE stresses of the perfect crystal, for its lattice, in the DFT code (1 atoms): 4 s on 16 vCPUs (AMD EPYC).", "RPBE single point, with a search for lower electronic states, in the DFT code, 3 runs (128 to 130 atoms): 100 to 261 s each on 16 vCPUs (AMD EPYC).", "PBEsol single point, with a search for lower electronic states, in the DFT code, 2 runs (130 atoms): 28 s each on one H100.", "RPBE single point, with a search for lower electronic states, in the DFT code, 2 runs (130 atoms): 23 to 31 s each on one H100.", "r²SCAN relaxation, 3 runs (130 to 131 atoms): 21 to 27 s each on one H100.", "r²SCAN single point, with a search for lower electronic states, in the DFT code (130 atoms): 69 s on one H200.", "r²SCAN single point, with a search for lower electronic states, in the DFT code (130 atoms): 73 s on one H100.", "PBEsol single point, with a search for lower electronic states, in the DFT code (130 atoms): 28 s on one H200.", "RPBE single point, with a search for lower electronic states, in the DFT code (130 atoms): 28 s on one H200."]}